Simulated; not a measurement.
{"property": "nucleation of a metal on a surface: a small cluster", "metal": "Cu", "atoms": 3, "substrate": "chlorinated monoclinic HfO₂(-111), with 2.3 terminal Cl and 6.9 bridging Cl per nm²", "series": ["Cu clusters on chlorinated monoclinic HfO₂(-111), with 2.3 terminal Cl and 6.9 bridging Cl per nm², by the number of atoms", "Clusters of 3 atoms on chlorinated monoclinic HfO₂(-111), with 2.3 terminal Cl and 6.9 bridging Cl per nm², by the metal", "Clusters of 3 Cu atoms, by the substrate"], "slab": "The slab was cut from the bulk crystal, with 3 trilayers, of which the lowest is held. Some of the top layer's O were each exchanged for two Cl, at places that were sought with the learned potential PET-MAD and ranked in r²SCAN+rVV10. Its back has the same ending, which is held too. Its cell has 120 atoms. Its Cl are crowded, as close as about 3 Å, so a metal that takes one off also releases strain.", "method": "Plane-wave PAW DFT, with a dipole correction, a 2×2 k-mesh and 0.03 eV of Gaussian smearing, from which the energies are extrapolated to none. r²SCAN+rVV10 (cutoff 570 eV) chose the structures. PBEsol (510 eV) and rev-vdW-DF2 (510 eV) relaxed those again wherever they give a value, with no wider search. All are on r²SCAN+rVV10's lattice. In the DFT code each final energy had a search for lower electronic states with collinear spins, which doesn't try every magnetic order. There is no spin–orbit, zero-point or thermal term, and no vibrations were calculated. The free atom is in each method's lowest state, which needn't be the real atom's.", "search": "The learned potentials PET-MAD-S v1.6.0 and PET-OMat-S v1.0.0 (with D3) and a third one relaxed 530 random, grown and altered starts, and any that split or came within 4.3 Å of its periodic image was dropped. r²SCAN+rVV10 at 450 eV on a 1×1 k-mesh shifted off Γ began to relax 8 of their low structures, and went on with 3, of which 1 had the full settings. A potential also chose some of the relaxations' steps, but every structure here ends on DFT's own forces (at most 0.06 eV/Å, or 0.08 in the other relaxed methods).", "definitions": "On the learned potentials most of this metal's clusters break bonds of this surface, so flat and heaped ones aren't compared. The energies are of the lowest structure that was met by relaxing clusters onto the surface, and include any reaction, so the binding against free atoms is only a lower bound. A positive binding is a gain.", "known_errors": "This method missed our own marks against measurements. In r²SCAN+rVV10, dimers' binding on metals had a median error of 47% (0.09 eV; always guessing the measured median gives 34%), too strong in 6 of 14, with the right sign in 10 of 11 changes over 0.1 eV. Lone atoms' binding, nearly all on metals, had a median error of 26% (0.53 eV; always guessing the measured median gives 15%), too strong in 21 of 26, with the right sign in 48 of 62 changes over 0.1 eV. Whether the flat cluster of six is the lower gave the observed wetting in 50 of 59 pairs, and wrongly said 'wets' in 9 and 'does not wet' in 0, while guessing that metals alone are wetted gets 50. No nitride, silica or passivated face was among these. A search of twice the effort from another seed, on 5 random pairs of this sort, ended over 0.1 eV lower for 3 of 10 structures and as much higher for 1 (by at most 0.6 eV, or 4% of that one's binding against free atoms).", "doubts": ["Some of these results are doubtful; see the notes after them."], "energies_eV": {"energy per atom over the bulk metal": {"r²SCAN+rVV10": 1.54, "PBEsol": 1.46, "rev-vdW-DF2": 1.38}, "binding per atom, against free atoms": {"r²SCAN+rVV10": 2.59, "PBEsol": 2.62, "rev-vdW-DF2": 2.21}}, "structures_in_r²SCAN+rVV10": {"surface_cell_ang": [[11.87, 0.0], [-4.94, 11.03]], "lowest": {"shape": "planar", "distances_between_neighbours_ang": [2.35, 2.48, 2.49], "each_atom's_nearest_in_the_slab_ang": ["Cl 2.50, Hf 2.70, O 2.75, Hf 2.84, Hf 2.87", "Cl 2.19, Cl 2.25", "Cl 2.25, Cl 2.32"], "heights_over_the_clean_slab's_highest_atom_but_H_ang": [-0.51, 0.84, 0.56], "slab_bonds_parted": {"Cl–Hf": 2}, "largest_move_of_a_slab_atom_but_H_ang": 3.5, "bader_charge_e": 0.57, "atoms'_Hirshfeld_moments_muB": [-0.1, -0.1, -0.1], "moment_of_the_cell_muB": -1.0, "highest_filled_and_lowest_empty_level_on_the_mesh_from_the_vacuum_eV": [-5.03, -4.58], "binding_within_the_cluster_lifted_off_and_frozen_eV": 3.81, "binding_of_that_frozen_cluster_to_the_slab_eV": 3.97, "distance_to_its_periodic_image_ang": 10.0, "atoms_from_its_middle_ang": ["Cu -1.13 0.06 -0.81", "Cu 0.63 1.20 0.55", "Cu 0.50 -1.26 0.26"], "nearest_slab_atoms_ang": ["Cl 1.14 -0.21 2.14", "Cl 0.63 3.33 -0.16", "Cl 0.23 -3.53 -0.15", "Cl -2.71 1.99 -0.92", "Hf 1.08 -0.30 -2.32", "O 0.40 1.58 -2.51", "Cl 2.99 -1.53 -0.96", "Hf -1.53 1.57 -3.18", "Hf -1.63 -1.65 -3.05", "Cl 2.93 1.44 -1.35", "O -2.94 0.02 -3.21", "O 0.32 -2.13 -2.70", "Cl -3.30 -2.20 -1.30", "O -0.47 -0.16 -3.92"]}}, "lone_adatom": {"in_r²SCAN+rVV10": {"each_atom's_nearest_in_the_slab_ang": ["Cl 2.10, Cl 2.11"], "heights_over_the_clean_slab's_highest_atom_but_H_ang": [0.65], "slab_bonds_parted": {"Cl–Hf": 1}, "largest_move_of_a_slab_atom_but_H_ang": 1.3, "bader_charge_e": 0.6, "atoms'_Hirshfeld_moments_muB": [0.0], "moment_of_the_cell_muB": 1.0, "highest_filled_and_lowest_empty_level_on_the_mesh_from_the_vacuum_eV": [-5.31, -4.21]}}, "free_atom's_unpaired_electrons": {"r²SCAN+rVV10": 1.0, "PBEsol": 1.0, "rev-vdW-DF2": 1.0, "HSE06+D3(BJ)": 1.0}, "bulk_metal_cohesive_energy_eV": {"r²SCAN+rVV10": 4.14, "PBEsol": 4.08, "rev-vdW-DF2": 3.6}, "clean_slab_in_r²SCAN+rVV10": {"band_edges_from_the_vacuum_on_a_2x2_mesh_through_Gamma_eV": [-7.85, -4.4]}, "other_runs": "Those of the lone adatom, the clean slab and the other references are in this pair's record of two atoms, and each smaller cluster's in its own.", "notes_on_the_results": {"doubts": ["Where a surface reacts, a wider search often finds a lower lone adatom, and this one has had none. So no binding of a lone adatom, or against one, is given.", "On the learned potentials, bonds of the slab parted under 91% of the clusters of four that were let down on it. Such structures are many, so a lower one may well have been missed, for the lone adatom too.", "The program questioned the state or energy of the lowest cluster in PBEsol (unconfirmed_state) and the lowest cluster in rev-vdW-DF2 (unconfirmed_state)."]}, "run_times": ["relaxations with a learned potential, and not DFT, 2 runs (123 atoms): 11 to 19 s each on one shared H100.", "search for a cluster's structures on the learned potential PET-MAD-S v1.6.0 (123 atoms): 2,275 s on 8 vCPUs (AMD EPYC).", "search for a cluster's structures on the learned potential PET-OMat-S v1.0.0 (123 atoms): 1,022 s on 8 vCPUs (Intel Xeon).", "r²SCAN+rVV10 points of a first look at a cluster, in the DFT code, 5 runs (123 atoms): 241 to 418 s each on 8 vCPUs (AMD EPYC, AMD EPYC 9755, Intel Xeon).", "r²SCAN+rVV10 points of a first look at a cluster (first steps chosen on PET-MAD-S v1.6.0, corrected to them), in the DFT code, 2 runs (123 atoms): 537 to 599 s each on 8 vCPUs (AMD EPYC 9755, Intel Xeon).", "r²SCAN+rVV10 points of a first look at a cluster (first steps chosen on PET-OMat-S v1.0.0, corrected to them), in the DFT code (123 atoms): 412 s on 8 vCPUs (AMD EPYC 9755).", "r²SCAN+rVV10 points that relax a cluster (first steps chosen on PET-OMat-S v1.0.0, corrected to them), in the DFT code (123 atoms): 673 s on 8 vCPUs (AMD EPYC).", "r²SCAN+rVV10 points that relax a cluster (first steps chosen on PET-MAD-S v1.6.0, corrected to them), in the DFT code, 2 runs (123 atoms): 1,351 to 1,502 s each on 8 vCPUs (AMD EPYC, AMD EPYC 9755).", "r²SCAN+rVV10 points that relax a cluster, with the search for lower states (first steps chosen on PET-OMat-S v1.0.0, corrected to them), in the DFT code (123 atoms): 1,199 s on 16 vCPUs (AMD EPYC).", "PBEsol points that relax a cluster, with the search for lower states (first steps chosen on PET-OMat-S v1.0.0, corrected to them), in the DFT code (123 atoms): 1,281 s on 16 vCPUs (AMD EPYC).", "rev-vdW-DF2 points that relax a cluster, with the search for lower states (first steps chosen on PET-OMat-S v1.0.0, corrected to them), in the DFT code (123 atoms): 1,707 s on 16 vCPUs (Intel Xeon).", "r²SCAN+rVV10 single points of a cluster lifted off its slab, with the search for lower states, in the DFT code (3 atoms): 137 s on 8 vCPUs (Intel Xeon)."]}